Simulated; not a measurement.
{"series": "Adsorption of HfCp(NMe2)3 on the Cl-ended (100) faces of Si and Ge", "what_changes": "the share of Ge", "about": "These values are gathered from the members' own records, and the series may have further members that aren't given here. A pair of members is compared in the methods that have both. The methods disagree on it if two put it in opposite orders, each by more than any stated margin, and it's otherwise too close to tell if one is within that margin. Signs are counted likewise. A percentage is null where the mean size is within the margin. Agreement between methods doesn't show that they're right.", "quantities": [{"quantity": "adsorption energy, in eV", "methods_and_checks": ["Plane-wave PAW DFT, with one adsorbate in a periodic slab's cell. A learned potential proposed the poses, r²SCAN+rVV10 relaxed the best, and the other functionals took its lowest structure, which they relaxed again on metals and left as it was elsewhere, so another form may be lower in them. Each value is for the lowest structure found in which the adsorbate stays whole, counted from the clean slab and the free adsorbate, and is negative for binding. A member that reacted in every start, or in effect in its lowest structure, is missing. Reactions weren't searched for and no barrier was calculated, so a member with no remark on a lower product may be only metastable too. Members can also differ in their cell, as each one's coverage shows, and unlike surfaces in their slab's thickness and in how fully they're ended."], "members": [{"member": "Si(100)-(2×1), with one Cl on each dimer atom", "note": "0.8 per nm²; no bond to the surface; its class is unchecked against measurements; its own record has a doubt", "r²SCAN+rVV10": -0.62, "rev-vdW-DF2": -0.56, "RPBE-D3": -0.57, "HSE06-D3": -0.67}, {"member": "Si₀.₅Ge₀.₅(100)-(2×1), with one Cl on each dimer atom", "note": "0.8 per nm²; no bond to the surface; its class is unchecked against measurements; its own record has a doubt", "r²SCAN+rVV10": -0.63, "rev-vdW-DF2": -0.57, "RPBE-D3": -0.57, "HSE06-D3": -0.66}, {"member": "Ge(100)-(2×1), with one Cl on each dimer atom", "note": "0.8 per nm²; no bond to the surface; the search also met a lower product of a reaction, at -1.46 eV in r²SCAN+rVV10; its class is unchecked against measurements; its own record has a doubt", "r²SCAN+rVV10": -0.64, "rev-vdW-DF2": -0.62, "RPBE-D3": -0.61, "HSE06-D3": -0.65}], "agreement": {"margin": 0.05, "all methods": {"on_each_member's_sign": {"agree": 3, "disagree": 0}, "on_each_pair's_order": {"agree": 0, "disagree": 0, "too_close_to_tell": 3}}, "rev-vdW-DF2 against r²SCAN+rVV10": {"on_each_member's_sign": {"agree": 3, "disagree": 0}, "on_each_pair's_order": {"agree": 0, "disagree": 0, "too_close_to_tell": 3}, "mean_difference": 0.0467, "mean_absolute_difference_as_percent_of_the_mean_size": 7.4, "mean_absolute_difference_in_changes_between_members_as_percent_of_their_mean_size": null}, "RPBE-D3 against r²SCAN+rVV10": {"on_each_member's_sign": {"agree": 3, "disagree": 0}, "on_each_pair's_order": {"agree": 0, "disagree": 0, "too_close_to_tell": 3}, "mean_difference": 0.0467, "mean_absolute_difference_as_percent_of_the_mean_size": 7.4, "mean_absolute_difference_in_changes_between_members_as_percent_of_their_mean_size": null}, "HSE06-D3 against r²SCAN+rVV10": {"on_each_member's_sign": {"agree": 3, "disagree": 0}, "on_each_pair's_order": {"agree": 0, "disagree": 0, "too_close_to_tell": 3}, "mean_difference": -0.03, "mean_absolute_difference_as_percent_of_the_mean_size": 4.8, "mean_absolute_difference_in_changes_between_members_as_percent_of_their_mean_size": null}}}]}